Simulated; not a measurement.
{"property": "local vibrational modes of a defect", "host": "β-Ga₂O₃", "formula": "Ga2O3", "defect": "N on a site of O paired with Si on a site of Ga", "symbol": "N_O–Si_Ga", "charge": "0", "space_group_of_the_host": "C2/m", "series": ["Local modes of N on a site of O paired with another defect, in β-Ga₂O₃", "Local modes of N_O–Si_Ga in β-Ga₂O₃, by charge", "Local modes of N_O–Si_Ga(0) across hosts"], "method": "Every value is calculated by DFT, and not measured, in the plane-wave PAW program VASP 6.6.1, and is in the meta-GGA r²SCAN unless it's under another method's name. The cell has 80 sites, on the lattice of r²SCAN in our DFT code, with one mean-value k-point, a cutoff of 500 eV and the PAW files Ga_d_GW, N_GW_new, O_GW_new and Si. Each run began with a rough one in PBEsol. The form and spin that it starts from were the lowest at this charge in HSE06, in a search of many sites, shapes and spins in our DFT code, on an earlier build, in which this charge is stable for some Fermi levels. That leaves out states whose carrier spreads into the host's bands. Such a search misses a lower form in about 4% of cases. r²SCAN relaxed that start, and moved each light atom (Si#2 and N#1) by ±0.02 Å along three axes. The other force constants began as the perfect supercell's in r²SCAN, with guessed springs for new bonds. Those that a local mode needs were then calculated, by further moves along it, until at least 95% of it lay along calculated moves. That analysis is by our own code. To compare methods, the screened hybrid HSE06 and the GGAs PBEsol and RPBE were each set to relax the defect in that cell, and to move it there along the highest of those modes, up to three (only the highest of a degenerate set), allowing for a small change in their shape. All keep that one lattice. Each method's own would change its values. There is no dispersion term, spin–orbit coupling, temperature or zero-point expansion of the lattice.", "lab_check": "For modes of heavier atoms, r²SCAN passed a check against 45 measured lines in semiconductors, with none in an oxide. It found no mode for one. Its harmonic values of the rest were 2.0% off on average and 9% at worst, and its changes between defects in one host were 8% off, with the right sign in 269 of the 270 that were over 3%. HSE06 was about 2% off, and PBEsol and RPBE 3 to 4% too low. Over both H and heavier atoms, 45 isotope shifts were 4.6% off. Most of the measured lines were read in abstracts, reviews and tables, and no mode in a gap of the host's bands was among them.", "known_error": "In 95 defects in oxides, nitrides and other crystals with wide gaps, a cell of about twice this size changed local modes by 0.5% on average and 2.6% at most, but for one that relaxed otherwise. A 2×2×2 k-mesh changed those of about 120 defects by 0.2% on average and 3% at most. Harder PAW files at 950 eV changed 115 defects' modes by 0.5% on average and 7% at most. Moving every atom changed three defects' by at most 0.2%. A mode near a band's edge can count as local in one cell and not in another, and one can be missed if it's weakly localised, above all in a gap, or if it lies mostly on a displaced neighbour. Under 1,000 cm⁻¹ HSE06's values, which come from its forces, are now and then rough. ", "definitions": "A local mode here lies outside the perfect crystal's phonon bands (over 1% above their top, or in a gap and 2.5% clear of them), and has at least 30% of its kinetic energy on the light atoms and their neighbours. The defect's other atoms may have modes of their own, which are given apart, and only where they were calculated and lie over 2% above the bands. The point group is that of the atoms within about 3 Å of the defect, to 0.05 Å. Modes that it makes degenerate are given as one, at their mean, since the cell's shape and its k-points can split them, and can lower the point group too. Wavenumbers are harmonic unless they're called anharmonic, and are for each element's commonest isotope. Whether a mode shows in infrared absorption or Raman scattering isn't calculated. A light atom's force constants and own wavenumbers are with every other atom held, along its three principal axes, and aren't lines of a spectrum. Its quartiles are those of the wavenumbers among which its kinetic energy along that axis is shared once all atoms move. Inside the host's bands these are rough, since they rest mostly on the perfect crystal's force constants, and are no sharp lines. A small v is a vacancy.", "structure_in_r²SCAN": {"shape": "One N lies on a 4-fold site of O, with 1 Si at 1.71 Å and 3 Ga at 1.98 to 2.05 Å. One Si lies on a 4-fold site of Ga, with 3 O at 1.67 Å and 1 N at 1.71 Å. Those two atoms are 1.71 Å apart.", "point_group": "Cs", "atoms_Å": {"N#1": "0.000 0.000 0.000", "Si#2": "1.238 0.001 -1.176", "O#3": "0.848 0.001 -2.799", "O#4": "2.175 -1.369 -0.971", "O#5": "2.181 1.367 -0.964", "Ga#6": "-1.879 0.002 -0.636", "Ga#7": "-0.208 1.466 1.409", "Ga#8": "-0.205 -1.475 1.415"}, "largest_force_left_eV/Å": 0.003}, "electrons_in_r²SCAN": {"net_spin_μB": 0, "least_gap_within_one_spin_at_the_k_point_eV": 3.74, "energies_of_other_net_spins_above_it_unrelaxed_eV": {"2 μB": 3.85}}, "top_of_the_host's_phonon_bands_in_r²SCAN": "809 cm⁻¹, from the force constants of a perfect cell of 170 sites. Those lack the long-range field of the longest longitudinal optical waves, which may lie higher, or in a gap. Without that field a gap among the optical bands can also close, and a mode in it then isn't listed.", "local_modes": [{"r²SCAN_wavenumber_cm⁻¹": 932, "degeneracy": 1, "lies": "15% above the host's phonon bands", "motion": "It's shared by N#1 and Si#2.", "shares_of_its_kinetic_energy": {"N#1": 0.67, "Si#2": 0.23}, "moves_for_a_longest_of_1": {"N#1": "-0.76 0.01 0.65", "Si#2": "0.27 0.00 -0.31", "O#3": "0.02 0.00 0.12"}, "changes_of_bonds_with_those_moves": {"Si#2–O#3": -0.36, "Si#2–O#5": -0.1, "N#1–Si#2": 1.41, "N#1–Ga#6": -0.52, "N#1–Ga#7": -0.53, "N#1–Ga#8": -0.52}, "isotopes_in_r²SCAN": [{"change": "³⁰Si in place of ²⁸Si at Si#2", "wavenumber_cm⁻¹": 926, "shift_cm⁻¹": -6.8}, {"change": "¹⁵N in place of ¹⁴N at N#1", "wavenumber_cm⁻¹": 912, "shift_cm⁻¹": -20.4}], "by_method_cm⁻¹": {"r²SCAN": 932, "HSE06": 933, "PBEsol": 906, "RPBE": 928}, "methods'_range_as_%_of_their_mean": 2.9}, {"r²SCAN_wavenumber_cm⁻¹": 841, "degeneracy": 1, "lies": "4% above the host's phonon bands, but so near them that the longest longitudinal optical waves, which the cell lacks, may reach it", "shares_of_its_kinetic_energy": {"Si#2": 0.37, "O#4": 0.25, "O#5": 0.25}, "moves_for_a_longest_of_1": {"N#1": "0.04 -0.10 -0.04", "Si#2": "-0.03 0.92 -0.03", "O#3": "0.02 -0.06 0.09", "O#4": "0.43 -0.90 0.09", "O#5": "-0.44 -0.89 -0.09"}, "changes_of_bonds_with_those_moves": {"Si#2–O#3": -0.13, "Si#2–O#4": 1.76, "Si#2–O#5": -1.71, "N#1–Ga#7": 0.11}, "isotopes_in_r²SCAN": [{"change": "³⁰Si in place of ²⁸Si at Si#2", "wavenumber_cm⁻¹": 831, "shift_cm⁻¹": -10.0}], "by_method_cm⁻¹": {"r²SCAN": 841, "HSE06": 850, "PBEsol": 822, "RPBE": 829}, "methods'_range_as_%_of_their_mean": 3.4}, {"r²SCAN_wavenumber_cm⁻¹": 831, "degeneracy": 1, "lies": "3% above the host's phonon bands, but so near them that the longest longitudinal optical waves, which the cell lacks, may reach it", "shares_of_its_kinetic_energy": {"O#3": 0.49, "Si#2": 0.21, "N#1": 0.06}, "moves_for_a_longest_of_1": {"N#1": "-0.32 -0.02 0.16", "Si#2": "0.23 0.05 0.44", "O#3": "-0.20 0.00 -0.98", "O#4": "0.00 -0.10 -0.02"}, "changes_of_bonds_with_those_moves": {"Si#2–O#3": 1.48, "Si#2–O#5": -0.25, "N#1–Si#2": 0.2, "N#1–Ga#6": -0.28, "N#1–Ga#7": -0.15, "N#1–Ga#8": -0.17}, "isotopes_in_r²SCAN": [{"change": "³⁰Si in place of ²⁸Si at Si#2", "wavenumber_cm⁻¹": 826, "shift_cm⁻¹": -5.2}, {"change": "¹⁵N in place of ¹⁴N at N#1", "wavenumber_cm⁻¹": 830, "shift_cm⁻¹": -1.7}, {"change": "¹⁸O in place of ¹⁶O at O#3", "no_value": "It then mixes with other modes, or no longer counts as local."}], "by_method_cm⁻¹": {"r²SCAN": 831, "HSE06": 837, "PBEsol": 807, "RPBE": 821}, "methods'_range_as_%_of_their_mean": 3.7}, {"r²SCAN_wavenumber_cm⁻¹": 818, "degeneracy": 1, "lies": "1% above the host's phonon bands, but so near them that the longest longitudinal optical waves, which the cell lacks, may reach it", "shares_of_its_kinetic_energy": {"O#4": 0.33, "O#5": 0.3, "Si#2": 0.13, "N#1": 0.03, "O#3": 0.02}, "moves_for_a_longest_of_1": {"N#1": "-0.24 0.02 0.24", "Si#2": "-0.46 0.02 -0.09", "O#3": "-0.03 -0.01 -0.26", "O#4": "0.55 -0.83 0.11", "O#5": "0.52 0.80 0.11"}, "changes_of_bonds_with_those_moves": {"Si#2–O#4": 1.29, "Si#2–O#5": 1.21, "N#1–Ga#6": -0.19, "N#1–Ga#7": -0.24, "N#1–Ga#8": -0.21}, "isotopes_in_r²SCAN": [{"change": "³⁰Si in place of ²⁸Si at Si#2", "no_value": "It then mixes with other modes, or no longer counts as local."}, {"change": "¹⁵N in place of ¹⁴N at N#1", "wavenumber_cm⁻¹": 817, "shift_cm⁻¹": -1.3}]}], "light_atoms_in_r²SCAN": [{"atom": "Si#2", "neighbours_Å": {"O#3": 1.669, "O#4": 1.672, "O#5": 1.673, "N#1": 1.708}, "principal_axes": [{"axis": "-0.49 0.06 0.87", "force_constant_eV/Å²": 39.9, "own_wavenumber_cm⁻¹": 622, "quartiles_cm⁻¹": [390, 500, 830]}, {"axis": "0.02 1.00 -0.05", "force_constant_eV/Å²": 39.3, "own_wavenumber_cm⁻¹": 618, "quartiles_cm⁻¹": [390, 550, 840]}, {"axis": "0.87 0.00 0.49", "force_constant_eV/Å²": 33.9, "own_wavenumber_cm⁻¹": 574, "quartiles_cm⁻¹": [290, 440, 820]}]}, {"atom": "N#1", "neighbours_Å": {"Si#2": 1.708, "Ga#6": 1.984, "Ga#7": 2.043, "Ga#8": 2.054}, "principal_axes": [{"axis": "-0.77 0.01 0.63", "force_constant_eV/Å²": 35.8, "own_wavenumber_cm⁻¹": 833, "quartiles_cm⁻¹": [820, 930, 930]}, {"axis": "0.63 0.06 0.77", "force_constant_eV/Å²": 16.9, "own_wavenumber_cm⁻¹": 574, "quartiles_cm⁻¹": [510, 580, 630]}, {"axis": "0.03 -1.00 0.05", "force_constant_eV/Å²": 14.0, "own_wavenumber_cm⁻¹": 522, "quartiles_cm⁻¹": [420, 530, 590]}]}], "bonds_by_method_Å": {"mean from Si#2 to O#3, O#4 and O#5": {"r²SCAN": 1.672, "HSE06": 1.669, "PBEsol": 1.68, "RPBE": 1.677}, "N#1–Si#2": {"r²SCAN": 1.708, "HSE06": 1.71, "PBEsol": 1.718, "RPBE": 1.709}}, "host_crystal": {"primitive_cell_Å": ["0.0000 3.0398 0.0000", "-1.3888 0.0000 5.6410", "6.1283 -1.5199 0.0022"], "supercell_matrices": {"80 sites": [[-1, 1, -1], [2, 0, -1], [-3, -1, -1]]}}, "run_times": ["r²SCAN relaxation, force constants and local modes, in VASP, in the small cell (80 atoms): 3,057 s on 16 vCPUs (AMD EPYC).", "HSE06 relaxation and displacements, in VASP, in the small cell (80 atoms): 2,828 s on 32 vCPUs (Intel Xeon).", "PBEsol relaxation and displacements, in VASP, in the small cell (80 atoms): 853 s on 16 vCPUs (AMD EPYC).", "RPBE relaxation and displacements, in VASP, in the small cell (80 atoms): 686 s on 16 vCPUs (Intel Xeon).", "r²SCAN single point at another spin, in VASP, in the small cell (80 atoms): 257 s on 16 vCPUs (AMD EPYC)."]}